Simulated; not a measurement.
{"series": "Adsorption of the compounds MCl5 on Si(100)-(2×1), with one OH and one H on each dimer, and every OH on the same side of the row", "what_changes": "the central atom M", "about": "These values are gathered from the members' own records, and the series may have further members that aren't given here. A pair of members is compared in the methods that have both. The methods disagree on it if two put it in opposite orders, each by more than any stated margin, and it's otherwise too close to tell if one is within that margin. Signs are counted likewise. A percentage is null where the mean size is within the margin. Agreement between methods doesn't show that they're right.", "quantities": [{"quantity": "adsorption energy, in eV", "methods_and_checks": ["Plane-wave PAW DFT, with one adsorbate in a periodic slab's cell. A learned potential proposed the poses, r²SCAN+rVV10 relaxed the best, and the other functionals took its lowest structure, which they relaxed again on metals and left as it was elsewhere, so another form may be lower in them. Each value is for the lowest structure found in which the adsorbate stays whole, counted from the clean slab and the free adsorbate, and is negative for binding. A member that reacted in every start, or in effect in its lowest structure, is missing. Reactions weren't searched for and no barrier was calculated, so a member with no remark on a lower product may be only metastable too. Members can also differ in their cell, as each one's coverage shows, and unlike surfaces in their slab's thickness and in how fully they're ended."], "members": [{"member": "NbCl5", "note": "0.8 per nm²; Nb bonded to the surface's O at 2.19 Å, hydrogen-bonded; counted from a metastable form of the clean slab; its class is unchecked against measurements", "r²SCAN+rVV10": -1.4, "rev-vdW-DF2": -1.28, "RPBE-D3": -1.09, "HSE06-D3": -1.49, "ωB97M-V": -1.51}, {"member": "MoCl5", "note": "0.8 per nm²; Mo bonded to the surface's O at 1.83 Å, hydrogen-bonded, with 1 O–H bond of the slab opened; counted from a metastable form of the clean slab; its class is unchecked against measurements", "r²SCAN+rVV10": -1.67, "rev-vdW-DF2": -1.55, "RPBE-D3": -1.39, "HSE06-D3": -1.81, "ωB97M-V": -1.62}, {"member": "TaCl5", "note": "0.8 per nm²; Ta bonded to the surface's O at 2.16 Å, hydrogen-bonded; counted from a metastable form of the clean slab; its class is unchecked against measurements", "r²SCAN+rVV10": -1.49, "rev-vdW-DF2": -1.35, "RPBE-D3": -1.2, "HSE06-D3": -1.61, "ωB97M-V": -1.63}, {"member": "WCl5", "note": "0.8 per nm²; W bonded to the surface's O at 1.83 Å, hydrogen-bonded, with 1 O–H bond of the slab opened; counted from a metastable form of the clean slab; its class is unchecked against measurements", "r²SCAN+rVV10": -1.81, "rev-vdW-DF2": -1.69, "RPBE-D3": -1.54, "HSE06-D3": -1.99, "ωB97M-V": -1.83}], "agreement": {"margin": 0.05, "all methods": {"on_each_member's_sign": {"agree": 4, "disagree": 0}, "on_each_pair's_order": {"agree": 5, "disagree": 0, "too_close_to_tell": 1}}, "rev-vdW-DF2 against r²SCAN+rVV10": {"on_each_member's_sign": {"agree": 4, "disagree": 0}, "on_each_pair's_order": {"agree": 6, "disagree": 0}, "mean_difference": 0.125, "mean_absolute_difference_as_percent_of_the_mean_size": 7.8, "mean_absolute_difference_in_changes_between_members_as_percent_of_their_mean_size": 4.3}, "RPBE-D3 against r²SCAN+rVV10": {"on_each_member's_sign": {"agree": 4, "disagree": 0}, "on_each_pair's_order": {"agree": 6, "disagree": 0}, "mean_difference": 0.287, "mean_absolute_difference_as_percent_of_the_mean_size": 18.1, "mean_absolute_difference_in_changes_between_members_as_percent_of_their_mean_size": 9.2}, "HSE06-D3 against r²SCAN+rVV10": {"on_each_member's_sign": {"agree": 4, "disagree": 0}, "on_each_pair's_order": {"agree": 6, "disagree": 0}, "mean_difference": -0.133, "mean_absolute_difference_as_percent_of_the_mean_size": 8.3, "mean_absolute_difference_in_changes_between_members_as_percent_of_their_mean_size": 20.6}, "ωB97M-V against r²SCAN+rVV10": {"on_each_member's_sign": {"agree": 4, "disagree": 0}, "on_each_pair's_order": {"agree": 5, "disagree": 0, "too_close_to_tell": 1}, "mean_difference": -0.055, "mean_absolute_difference_as_percent_of_the_mean_size": 5.0, "mean_absolute_difference_in_changes_between_members_as_percent_of_their_mean_size": 46.8}}}]}